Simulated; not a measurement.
{"formula": "Nb2S", "space_group": "P4/nmm", "property": "plasma frequency and Fermi velocity", "method": {"name": "r²SCAN+rVV10", "program": "The DFT code and BoltzTraP2 26.3.1", "known_error": "In our tests on 28 metals, its plasma frequencies missed the measured ones by 13% in the median and were mostly too high, most of all in the magnets Fe and FeSn, at 1.7 and 2.6 times the measured."}, "notes": ["BoltzTraP2 interpolated the bands from 3465 irreducible k-points. The sums over the Fermi surface are at 300 K, without spin–orbit coupling. The plasma frequency is Drude's, unscreened. All electrons are taken to have one mean free path λ, which isn't calculated. Correlations that make electrons heavier are left out."], "caution": "The crystal's structure or ground state is in some doubt; see the notes after the results.", "values": {"plasma_frequency_eV": 3.66, "rms_fermi_velocity_1e5_m_per_s": 3.8, "resistivity_times_mean_free_path_1e-16_ohm_m2": 15.7, "lowest_plasma_frequency_eV": 2.24, "highest_plasma_frequency_eV": 4.2, "resistivity_times_mean_free_path_along_best_axis_1e-16_ohm_m2": 12.0, "resistivity_times_mean_free_path_along_worst_axis_1e-16_ohm_m2": 41.9}, "structure": {"origin_choice": 2, "cell": {"a": 3.337, "c": 9.249}, "sites": [["Nb", "2c", 0.25, 0.25, 0.0832], ["Nb", "2c", 0.25, 0.25, 0.729], ["S", "2c", 0.25, 0.25, 0.3704]], "relaxed_in": "r²SCAN+rVV10", "starting_structure": "a guess, made by putting other elements into a structure that a learned potential had relaxed, and scaling its cell"}, "ground_state": {"method": "r²SCAN+rVV10", "program": "dft", "energy_above_hull_meV_per_atom": 33, "magnetic_order": "none"}, "notes_on_the_results": {"notes": ["The plasma frequency is 4.20 eV in the ab plane and 2.24 along c, with a root mean square of 3.66. On their own k-mesh, these sums have 0.61 states per eV and atom at the Fermi level.", "The resistivity times λ is 12.0 × 10⁻¹⁶ Ω m² in the ab plane and 41.9 along c, with a harmonic mean of 15.7.", "The remaining notes are on the crystal's structure and ground state.", "The crystal's relaxation moved far from the starting structure.", "Another structure of this formula, one built by analogy in space group C2/m, lies 9 meV per atom below the crystal."]}, "run_times": {"this_property": ["r²SCAN+rVV10 single point with band energies, 2 runs (6 atoms, 432 k-points): 9 s (bands at 84 k-points) and 13 s (bands at 192 k-points) on 4 vCPUs (AMD EPYC).", "r²SCAN+rVV10 single point with band energies, 8 runs (6 atoms, 432 k-points): from 7 s (bands at 320 k-points) to 21 s (bands at 1,732 k-points) on 16 vCPUs (AMD EPYC), summing to 94 s.", "BoltzTraP2, band interpolation and Boltzmann transport, 4 runs (6 atoms, 6 bands): from 4 s (84 irreducible k-points) to 14 s (1,245 irreducible k-points) on 4 vCPUs (Intel Xeon), summing to 27 s.", "BoltzTraP2, band interpolation and Boltzmann transport (6 atoms, 6 bands, 3,465 irreducible k-points): 58 s on 32 vCPUs (Intel Xeon).", "Together these used 59 vCPU-minutes."]}}